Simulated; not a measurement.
{"material": "Pnma PrScO₃(100) on P4mm BaTiO₃(110)", "family": "junctions of semiconductors and insulators", "design": {"substrate": "BaTiO3", "film": "PrScO3", "fit": 1}, "method": "One abrupt interface between two stoichiometric slabs in vacuum, at 0 K, with the film strained to the substrate. Indices are on the axes of each space group's standard setting. Each crystal was relaxed beforehand in r²SCAN+rVV10 in VASP. The learned potential PET-MAD ranked its faces and endings, and with D3 chose the arrangement, and but for magnetic metals and some other magnets set the film's thinning and inner displacements and each slab's far face, which DFT holds as they are. r²SCAN+rVV10 in our DFT code (PAW, 480 eV, dipole correction) relaxed up to 6 Å on each side of the interface, and the same atoms of each slab alone, for up to three pairs of endings. The values are those of the pair with the highest work of separation less the cost of its two cuts, which is the potential's less what the bare slabs gain in DFT. Band edges are those of the unstrained bulk crystals in HSE06, plus any spin–orbit shift from r²SCAN in VASP, lined up by the atoms' potentials in each slab's middle, and followed to the interface along any field there.", "check_against_measurements": {"summary": "The valence offsets were compared with published measurements on 103 pairs, whatever face was measured, and the conduction offsets on 40, many of them derived from measured gaps. They were 0.91 and 0.93 eV off (root mean square). Half of the valence offsets were within 0.38 eV, but 19 missed by over 1 eV, and the worst by 3.9 eV. Sorted afterwards, those with a face that is said to be made neutral by a partly filled plane, or with a warning of a field, did no better than predicting no change, and those with a gap of over 6 eV were about 1.2 eV off. The work and the dipole are unchecked. About a fifth of the library was added after this comparison: most of its magnets, ordered alloys and semimetals, every crystal of over 24 atoms, and those with Pr, Nd or a noble gas.", "properties": {"valence offset": {"bar": "missed, with a mean error in a change of 0.92 eV, against a bar of 0.35 and 1.76 for predicting no change", "least_change_taken_as_resolved": "0.95 eV"}, "conduction offset": {"bar": "missed, with a mean error in a change of 0.70 eV, against a bar of 0.35 and 1.42 for predicting no change", "least_change_taken_as_resolved": "0.95 eV"}}}, "warnings": ["The 4f electrons of Pr are held in the core, as for a trivalent atom, by pslibrary's PAW files with an added f projector that was set by agreement with VASP.", "In real PrScO₃, 4f levels can lie inside this gap, which may then be narrower by over 1 eV, with a higher valence edge, and neither code has them.", "Nothing tests how far the two crystals would react in time, or whether this interface could be grown. Other faces, endings or oxygen contents can give very different values."], "caution": "Some of these results are doubtful; see the notes after them.", "substrate": {"formula": "BaTiO3", "space_group": "P4mm", "lattice_lengths_A": [3.976, 3.976, 4.038], "face": "(110)", "cells_in_the_ending": 1, "outer_planes_before_relaxing": "O, BaTiO at 1.4 Å, O₂ at 2.8 Å (the cut goes through a plane of O₂, and leaves it partly filled, with O)", "on_the_relaxed_bare_face": "each element's outermost atom lies at a depth of 0.0 Å for O, 1.0 Å for Ba and 1.2 Å for Ti", "hse06_gap_eV": 3.28, "r2scan_rvv10_gap_without_spin_orbit_coupling_eV": 2.21, "spin_orbit_coupling_included": true, "bare_ionisation_energy_eV": 6.91, "bare_electron_affinity_eV": 3.62}, "film": {"formula": "PrScO3", "space_group": "Pnma", "lattice_lengths_A": [5.805, 8.038, 5.608], "face": "(100)", "cells_in_the_ending": 1, "outer_planes_before_relaxing": "O₂, PrO at 0.9 Å, Sc₂O at 1.2 Å, Pr at 1.5 Å", "on_the_relaxed_bare_face": "each element's outermost atom lies at a depth of 0.0 Å for O, 0.7 Å for Pr and 0.9 Å for Sc", "note": "The lattice lengths are the unstrained crystal's, and the bare levels the strained film's.", "hse06_gap_eV": 6.07, "r2scan_rvv10_gap_without_spin_orbit_coupling_eV": 4.87, "spin_orbit_coupling_included": true, "bare_ionisation_energy_eV": 7.08, "bare_electron_affinity_eV": 1.01}, "fit": "1 cell of PrScO₃(100) on 2 of BaTiO₃(110), with [001] along [1-10], in 45.4 Å² and 140 atoms; the film is strained by +0.5% and +0.3% in the plane and −0.4% along its normal", "values": {"valence_offset_eV": -0.19, "conduction_offset_eV": 2.59, "work_of_separation_J_per_m2": 2.86, "shortest_distance_across_A": 1.97, "interface_dipole_eV": -0.02, "alignment": "straddling (type I), with the lower conduction edge in BaTiO₃ and the higher valence edge in BaTiO₃"}, "standard_errors": {}, "definitions": {"valence_offset_eV": "The film's valence edge less the substrate's.", "conduction_offset_eV": "The film's conduction edge less the substrate's.", "work_of_separation_J_per_m2": "The energy to part the interface into two relaxed slabs, with the film still strained.", "shortest_distance_across_A": "The shortest distance between an atom of the substrate and one of the film.", "interface_dipole_eV": "How far joining raises the film's levels against the substrate's, from where a common vacuum level puts them."}, "search": ["the learned potential PET-MAD, with D3's dispersion, relaxed 32 placings, and has a work of separation of 2.94 J/m² for this one", "BaTiO₃ ends, before relaxing and in one cell of its face, in O, BaTiO at 1.4 Å, O₂ at 2.8 Å (the cut goes through a plane of O₂, and leaves it partly filled, with O)", "PrScO₃ ends, before relaxing and in one cell of its face, in O₂, PrO at 0.9 Å, Sc₂O at 1.2 Å, Pr at 1.5 Å", "the potential has no spin, and was given La in place of Pr"], "other_endings": [], "bonding": "shortest distance across 1.97 Å (O–Ti, the film's atom first); contacts within 1.17 times their covalent radii and 0.7 Å of both atoms' shortest: O–Ti 4.4 per nm² at 1.97–1.99 Å, Sc–O 4.4 per nm² at 2.09–2.10 Å, Pr–O 8.8 per nm² at 2.54–2.93 Å, O–Ba 4.4 per nm² at 2.84–3.06 Å", "structure": {"cell_A": [[0.0, 5.623, 0.0], [-8.076, 0.0, 0.0], [0.0, 0.0, 53.76]], "symbols": "O Ba Ti O O O Ba Ti O O O Ba Ti O O O Ba Ti O O O Ba Ti O O O Ba Ti O O O Ba Ti O O O Ba Ti O O O Ba Ti O O O Ba Ti O O O Ba Ti O O O Ba Ti O O O Ba Ti O O O Ba Ti O O O O Pr O Sc Sc O Pr O O O O Pr O Sc Sc O Pr O O O O Pr O Sc Sc O Pr O O O O Pr O Sc Sc O Pr O O O O Pr O Sc Sc O Pr O O O O Pr O Sc Sc O Pr O O O O Pr O Sc Sc O Pr O O", "substrate_atoms": 70, "positions_from_the_learned_potential_A": [[-2.06, 1.4, 7.33], [-4.04, 5.62, 8.35], [-1.98, 2.59, 8.6], [-0.07, 2.93, 8.52], [-2.08, 4.35, 9.84], [-2.05, 1.46, 10.0], [-4.02, 2.79, 11.35], [-1.93, 5.54, 11.31], [-0.09, 5.61, 11.31], [-2.06, 1.41, 12.74], [-2.06, 4.22, 12.74], [-4.03, 0.0, 14.14], [-1.95, 2.81, 14.14], [-0.08, 2.81, 14.14], [-2.06, 4.22, 15.55], [-2.06, 1.41, 15.55], [-4.03, 2.81, 16.95], [-1.95, 0.0, 16.95], [-0.08, 0.0, 16.95], [-2.06, 1.41, 18.36], [-2.06, 4.22, 18.36], [-4.03, 0.0, 19.76], [-1.95, 2.81, 19.76], [-0.08, 2.81, 19.76], [-2.06, 4.22, 21.19], [-2.07, 1.4, 21.17], [-4.02, 2.82, 22.58], [-1.93, 0.0, 22.57], [-0.09, 0.02, 22.58], [-2.08, 1.41, 23.96], [-2.03, 4.24, 24.02], [-4.03, 5.62, 25.34], [-1.93, 2.79, 25.39], [-0.07, 2.7, 25.44], [-2.27, 1.44, 26.7], [-6.1, 1.4, 7.33], [-0.0, 5.62, 8.35], [-6.02, 2.59, 8.6], [-4.11, 2.93, 8.52], [-6.12, 4.35, 9.84], [-6.09, 1.46, 10.0], [-8.06, 2.79, 11.35], [-5.97, 5.54, 11.31], [-4.13, 5.61, 11.31], [-6.1, 1.41, 12.74], [-6.1, 4.22, 12.74], [-8.06, 0.0, 14.14], [-5.99, 2.81, 14.14], [-4.12, 2.81, 14.14], [-6.1, 4.22, 15.55], [-6.1, 1.41, 15.55], [-8.06, 2.81, 16.95], [-5.99, 0.0, 16.95], [-4.12, 0.0, 16.95], [-6.1, 1.41, 18.36], [-6.1, 4.22, 18.36], [-8.06, 0.0, 19.76], [-5.99, 2.81, 19.76], [-4.12, 2.81, 19.76], [-6.11, 4.22, 21.19], [-6.1, 1.41, 21.17], [-8.06, 2.81, 22.57], [-5.99, 5.61, 22.56], [-4.14, 5.61, 22.58], [-6.08, 1.44, 23.97], [-6.15, 4.27, 24.0], [-8.07, 5.61, 25.4], [-6.03, 2.78, 25.39], [-4.13, 2.95, 25.44], [-5.91, 1.42, 26.69], [-5.96, 1.98, 46.43], [-2.15, 1.98, 46.42], [-0.02, 2.74, 45.73], [-4.06, 5.16, 45.79], [-2.14, 0.2, 45.48], [-5.98, 0.2, 45.48], [-0.02, 0.42, 45.42], [-4.06, 2.87, 45.38], [-6.48, 4.03, 44.38], [-1.64, 4.03, 44.37], [-5.68, 1.14, 43.76], [-2.44, 1.14, 43.76], [-0.02, 5.55, 42.95], [-4.06, 3.4, 42.87], [-2.05, 2.87, 42.66], [-6.06, 2.87, 42.66], [-0.02, 2.32, 42.52], [-4.06, 0.09, 42.34], [-6.5, 4.52, 41.48], [-1.62, 4.54, 41.48], [-5.66, 1.73, 40.9], [-2.46, 1.71, 40.9], [-0.02, 2.91, 40.04], [-4.08, 5.11, 39.96], [-2.05, 0.03, 39.75], [-6.08, 0.03, 39.75], [-0.01, 0.58, 39.54], [-4.07, 2.78, 39.45], [-6.51, 3.96, 38.59], [-1.63, 3.98, 38.59], [-5.67, 1.17, 38.01], [-2.47, 1.14, 38.01], [-0.03, 5.59, 37.15], [-4.05, 3.4, 37.06], [-2.05, 2.85, 36.85], [-6.09, 2.85, 36.85], [-0.04, 2.3, 36.64], [-4.06, 0.1, 36.56], [-6.5, 4.52, 35.7], [-1.62, 4.54, 35.7], [-5.66, 1.73, 35.11], [-2.46, 1.71, 35.12], [-0.02, 2.91, 34.26], [-4.08, 5.11, 34.17], [-2.05, 0.03, 33.96], [-6.08, 0.03, 33.96], [-0.01, 0.58, 33.76], [-4.07, 2.78, 33.66], [-6.51, 3.96, 32.81], [-1.63, 3.98, 32.8], [-5.66, 1.16, 32.27], [-2.47, 1.17, 32.27], [-0.03, 5.58, 31.28], [-4.07, 3.39, 31.27], [-2.03, 2.83, 31.08], [-6.11, 2.82, 31.08], [-0.03, 2.27, 30.83], [-4.06, 0.11, 30.83], [-6.51, 4.45, 29.87], [-1.63, 4.46, 29.87], [-5.62, 1.66, 29.45], [-2.52, 1.65, 29.46], [-0.01, 2.86, 28.3], [-4.07, 5.17, 28.35], [-2.02, 0.05, 28.24], [-6.11, 0.04, 28.24], [-0.03, 0.54, 28.22], [-4.06, 2.82, 28.01], [-6.3, 4.03, 26.93], [-1.87, 4.04, 26.92]], "relaxed_positions_A": [[-2.06, 1.4, 7.33], [-4.04, 5.62, 8.35], [-1.98, 2.59, 8.6], [-0.07, 2.93, 8.52], [-2.08, 4.35, 9.84], [-2.05, 1.46, 10.0], [-4.02, 2.79, 11.35], [-1.93, 5.54, 11.31], [-0.09, 5.61, 11.31], [-2.06, 1.41, 12.74], [-2.06, 4.22, 12.74], [-4.03, 0.0, 14.14], [-1.95, 2.81, 14.14], [-0.08, 2.81, 14.14], [-2.06, 4.22, 15.55], [-2.06, 1.41, 15.55], [-4.03, 2.81, 16.95], [-1.95, 0.0, 16.95], [-0.08, 0.0, 16.95], [-2.06, 1.41, 18.36], [-2.06, 4.22, 18.36], [-4.03, 0.0, 19.76], [-1.95, 2.81, 19.76], [-0.08, 2.81, 19.76], [-2.06, 4.21, 21.18], [-2.07, 1.4, 21.16], [-4.02, 2.82, 22.58], [-1.93, 0.01, 22.58], [-0.09, 0.02, 22.57], [-2.08, 1.4, 23.95], [-2.02, 4.23, 24.01], [-4.03, 5.62, 25.32], [-1.92, 2.79, 25.4], [-0.06, 2.69, 25.42], [-2.29, 1.44, 26.68], [-6.1, 1.4, 7.33], [-0.0, 5.62, 8.35], [-6.02, 2.59, 8.6], [-4.11, 2.93, 8.52], [-6.12, 4.35, 9.84], [-6.09, 1.46, 10.0], [-8.06, 2.79, 11.35], [-5.97, 5.54, 11.31], [-4.13, 5.61, 11.31], [-6.1, 1.41, 12.74], [-6.1, 4.22, 12.74], [-8.06, 0.0, 14.14], [-5.99, 2.81, 14.14], [-4.12, 2.81, 14.14], [-6.1, 4.22, 15.55], [-6.1, 1.41, 15.55], [-8.06, 2.81, 16.95], [-5.99, 0.0, 16.95], [-4.12, 0.0, 16.95], [-6.1, 1.41, 18.36], [-6.1, 4.22, 18.36], [-8.06, 0.0, 19.76], [-5.99, 2.81, 19.76], [-4.12, 2.81, 19.76], [-6.11, 4.22, 21.18], [-6.1, 1.41, 21.16], [-8.06, 2.81, 22.57], [-5.99, 5.62, 22.57], [-4.13, 5.61, 22.58], [-6.08, 1.43, 23.95], [-6.14, 4.26, 24.0], [-8.07, 5.61, 25.4], [-6.03, 2.78, 25.4], [-4.13, 2.97, 25.44], [-5.88, 1.41, 26.67], [-5.96, 1.97, 46.4], [-2.15, 1.97, 46.4], [-0.02, 2.74, 45.7], [-4.06, 5.16, 45.76], [-2.14, 0.19, 45.45], [-5.98, 0.19, 45.46], [-0.02, 0.42, 45.4], [-4.06, 2.87, 45.36], [-6.48, 4.03, 44.35], [-1.64, 4.03, 44.35], [-5.68, 1.13, 43.74], [-2.44, 1.13, 43.74], [-0.02, 5.55, 42.93], [-4.06, 3.4, 42.84], [-2.06, 2.87, 42.64], [-6.06, 2.87, 42.64], [-0.02, 2.31, 42.5], [-4.06, 0.09, 42.32], [-6.5, 4.52, 41.46], [-1.62, 4.54, 41.46], [-5.66, 1.73, 40.87], [-2.46, 1.71, 40.87], [-0.02, 2.91, 40.02], [-4.08, 5.11, 39.93], [-2.05, 0.03, 39.72], [-6.09, 0.03, 39.72], [-0.01, 0.58, 39.51], [-4.07, 2.78, 39.42], [-6.51, 3.95, 38.56], [-1.63, 3.98, 38.56], [-5.67, 1.17, 37.99], [-2.47, 1.14, 37.98], [-0.03, 5.59, 37.13], [-4.05, 3.39, 37.04], [-2.05, 2.84, 36.83], [-6.09, 2.84, 36.83], [-0.04, 2.3, 36.62], [-4.06, 0.1, 36.53], [-6.5, 4.52, 35.67], [-1.62, 4.54, 35.68], [-5.66, 1.73, 35.09], [-2.46, 1.71, 35.09], [-0.02, 2.91, 34.24], [-4.08, 5.11, 34.15], [-2.05, 0.03, 33.94], [-6.09, 0.03, 33.94], [-0.01, 0.58, 33.73], [-4.07, 2.78, 33.64], [-6.51, 3.95, 32.78], [-1.63, 3.98, 32.78], [-5.65, 1.15, 32.23], [-2.48, 1.16, 32.23], [-0.03, 5.57, 31.31], [-4.07, 3.41, 31.24], [-2.04, 2.83, 31.06], [-6.1, 2.83, 31.06], [-0.03, 2.26, 30.8], [-4.06, 0.12, 30.78], [-6.53, 4.46, 29.86], [-1.61, 4.46, 29.86], [-5.61, 1.67, 29.41], [-2.53, 1.67, 29.42], [-0.02, 2.89, 28.35], [-4.07, 5.15, 28.34], [-2.02, 0.06, 28.23], [-6.12, 0.05, 28.24], [-0.03, 0.55, 28.18], [-4.06, 2.81, 27.97], [-6.31, 4.01, 26.93], [-1.86, 4.04, 26.92]], "largest_force_eV_per_A": 0.03}, "notes_on_the_results": {"warnings": ["BaTiO₃'s bare levels, and so the dipole, are those of its partly filled plane, and may be far from a real surface's. So may the line-up, where the crystals hardly bond."]}, "run_times": ["structure search with the learned potential PET-MAD and D3 (140 atoms): 365 s on 16 vCPUs (AMD EPYC).", "r²SCAN+rVV10 potentials and edges of a bulk crystal in our DFT code, 2 runs (5 to 20 atoms): 6 to 7 s each on 16 vCPUs (AMD EPYC, Intel Xeon).", "HSE06 band edges of a bulk crystal in our DFT code (5 atoms): 14 s on 16 vCPUs (Intel Xeon).", "HSE06 band edges of a bulk crystal in our DFT code (20 atoms): 122 s on 60 vCPUs (AMD EPYC).", "r²SCAN+rVV10 relaxation of a slab in our DFT code, 3 runs (70 to 140 atoms): 50 to 514 s each on 16 vCPUs (AMD EPYC).", "r²SCAN+rVV10 single point of a slab in our DFT code, 3 runs (70 to 140 atoms): 52 to 211 s each on 16 vCPUs (AMD EPYC)."]}